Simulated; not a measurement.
{"title": "P dissolved in Rh, between its sites and at its vacancies", "series": ["Light impurities in Rh, at vacancies", "Light impurities in Rh, between the sites", "P in elemental metals, at vacancies", "P in elemental metals, between the sites"], "method": "Plane-wave PAW DFT in VASP 6.6.1, in a neutral periodic cell of the ideal crystal, of fixed size, with no spin–orbit coupling. The supercells have no spin, though PBEsol tested the guest's main structures for a moment. The learned potentials PET-OMat-S 1.0 and PET-MAD-S 1.6 proposed structures and shaped the optimiser's steps, and give none of the values. r²SCAN relaxed them with quicker settings: a coarse 2×2×2 k-mesh, a smearing of 0.2 eV, a cutoff of 400 eV, and softer PAW datasets, some with fewer semicore shells. Those also gave the guest's force constants, by central differences with the host held still. Its final energies are single points at 500 eV, with the recommended or harder datasets, on a 5×5×5 mesh in the coarse mesh's density (Harris's energy), extrapolated from a smearing of 0.1 eV to none. For those each structure was given any symmetry that it had within 0.1 Å, and stretched to those datasets' lattice, which was relaxed at 800 eV. r²SCAN+rVV10, PBEsol and RPBE gave single points at those structures on the coarse mesh, stretched to each one's own lattice (for r²SCAN+rVV10 only to first order, by the pressure), and take r²SCAN's correction for the mesh and its force constants. Each relaxed its own gases and elements.", "search": "Each potential relaxed the guest from starts all over the crystal and within 2.8 Å of each vacancy, and shook the lowest forms. r²SCAN screened the unlike low ones by single points, and relaxed the likeliest. A lower form can be missed, and the guest meets no other defect or guest. Twenty random cases were searched again, harder and from another seed but with the same potentials. They gave no lower interstitial, and one trap that was 0.04 eV lower. ", "definitions": "A solution energy is that of putting one guest atom in the crystal, in the lowest form found, and is positive where that costs energy. It's static unless it has the zero-point energies, of the guest and the gas alone. At a vacancy the guest may take the empty site or lie beside it, and the removed atom joins the host. A binding energy is that gained when an interstitial guest meets a vacancy that is already there. A solubility is the guests per host atom in equilibrium with 1 bar of each named gas, for an ideal gas and guests that don't meet. Above about −2 it only says how far the guest's activity must fall for the solution to be dilute, and any compound that the guest forms with the host would cap it. Values at a temperature count the guest's own harmonic vibrations and its equivalent places, but not the host's vibrations, expansion, melting or changes of phase, which can be worth a decade or two. A relaxation volume is the defect's swelling of the crystal at a fixed shape: the rise in the cell's pressure times its volume, over the bulk modulus for an even scaling of the perfect crystal. A free crystal's can differ much where the crystal is anisotropic or its atoms shift under pressure, and a small one even in sign. The strain energy is roughly what the even swelling would release, and hasn't been taken off.", "known_errors": "We found no sound measurement for this sort of guest and host, so these values are unchecked. In tests, a still finer mesh moved solution and binding energies by up to 0.07 eV (6%) in eight cases, harder datasets at 600 eV by up to 0.04 eV (1%) in six, and a self-consistent density moved five solution energies by up to 0.03 eV (1%). Seventeen metals' vacancies were within 3% of a second program's. The fine mesh's own correction can be 0.6 eV (20 to 60%), so the other methods, which borrow it, aren't wholly independent. The cell's size wasn't tested. Relaxation volumes come from the coarse mesh, and were up to 12% off for five interstitials, and probably about 20% for copper's vacancy, though one doubtful test gave 50%.", "doubts": ["Some of these results are doubtful; see the notes after them."], "host": {"name": "Rh", "structure": "face-centred cubic", "space_group": "Fm-3m (225)", "r²SCAN lattice constants, Å": [3.806, 3.806, 3.806], "r²SCAN bulk modulus, under a uniform stretch with no relaxation, GPa": 282, "supercell": "108 sites, about 11 Å or more from their images"}, "forms": {"as an interstitial": {"solution energy, eV": {"from P₂ gas": {"static": {"r²SCAN": -0.24, "r²SCAN+rVV10": -0.28, "PBEsol": -0.15, "RPBE": -0.15}, "with zero-point energies": {"r²SCAN": -0.18, "r²SCAN+rVV10": -0.21, "PBEsol": -0.08, "RPBE": -0.09}}, "from PH₃, leaving H₂": {"static": {"r²SCAN": 0.74, "r²SCAN+rVV10": 0.7, "PBEsol": 0.92, "RPBE": 0.66}, "with zero-point energies": {"r²SCAN": 0.58, "r²SCAN+rVV10": 0.55, "PBEsol": 0.78, "RPBE": 0.51}}}, "agreement": "r²SCAN, r²SCAN+rVV10, PBEsol and RPBE put the static solution energy from P₂ gas from -0.28 to -0.15 eV, a spread of 54% of r²SCAN's value.", "log₁₀ of the solubility in this form": {"under P₂": {"100 °C": {"r²SCAN": -2.5, "r²SCAN+rVV10": -2.0, "PBEsol": -3.7, "RPBE": -3.7}, "400 °C": {"r²SCAN": -3.7, "r²SCAN+rVV10": -3.4, "PBEsol": -4.3, "RPBE": -4.3}, "800 °C": {"r²SCAN": -4.2, "r²SCAN+rVV10": -4.0, "PBEsol": -4.6, "RPBE": -4.6}}, "under PH₃ and H₂": {"100 °C": {"r²SCAN": -8.8, "r²SCAN+rVV10": -8.3, "PBEsol": -11.4, "RPBE": -7.9}, "400 °C": {"r²SCAN": -4.7, "r²SCAN+rVV10": -4.5, "PBEsol": -6.2, "RPBE": -4.2}, "800 °C": {"r²SCAN": -2.7, "r²SCAN+rVV10": -2.5, "PBEsol": -3.6, "RPBE": -2.4}}}, "r²SCAN's lowest form": {"form": "The guest lies 1.9 Å from the nearest site, which is one of Rh.", "guest's nearest atoms' distances, Å": {"Rh": [2.16, 2.16, 2.16, 2.16, 2.16, 2.16]}, "guest's Bader charge, e": 0.55, "guest's Bader volume, Å³": 8.8, "quanta of the guest's vibrations, meV": [58, 58, 58], "relaxation volume, Å³": 18.9, "strain energy of the fixed cell, eV": 0.21, "atoms around the guest (x y z from it, Å)": "Rh 0.00 0.00 -2.16; Rh 0.00 0.00 2.16; Rh -2.16 0.00 0.00; Rh 2.16 0.00 0.00; Rh 0.00 -2.16 0.00; Rh 0.00 2.16 0.00; Rh -1.93 -1.93 -1.93; Rh -1.93 1.93 -1.93; Rh 1.93 -1.93 -1.93; Rh 1.93 1.93 -1.93; Rh -1.93 -1.93 1.93; Rh -1.93 1.93 1.93; Rh 1.93 -1.93 1.93; Rh 1.93 1.93 1.93"}}, "at a vacancy": {"lone vacancy's formation energy, eV": {"r²SCAN": 1.81, "r²SCAN+rVV10": 2.0, "PBEsol": 2.13, "RPBE": 1.72}, "solution energy, with the making of the vacancy, eV": {"from P₂ gas": {"static": {"r²SCAN": -1.28, "r²SCAN+rVV10": -1.47, "PBEsol": -1.53, "RPBE": -0.86}, "with zero-point energies": {"r²SCAN": -1.3, "r²SCAN+rVV10": -1.49, "PBEsol": -1.55, "RPBE": -0.88}}, "from PH₃, leaving H₂": {"static": {"r²SCAN": -0.31, "r²SCAN+rVV10": -0.49, "PBEsol": -0.46, "RPBE": -0.06}, "with zero-point energies": {"r²SCAN": -0.54, "r²SCAN+rVV10": -0.72, "PBEsol": -0.69, "RPBE": -0.28}}}, "binding energy, eV": {"static": {"r²SCAN": 2.86, "r²SCAN+rVV10": 3.2, "PBEsol": 3.52, "RPBE": 2.44}, "with zero-point energies": {"r²SCAN": 2.94, "r²SCAN+rVV10": 3.27, "PBEsol": 3.6, "RPBE": 2.51}}, "agreement": "r²SCAN, r²SCAN+rVV10, PBEsol and RPBE put the static binding energy from 2.44 to 3.52 eV, a spread of 38% of r²SCAN's value.", "log₁₀ of the vacancies per host atom that would trap half of the guests": {"100 °C": {"r²SCAN": -41.7, "r²SCAN+rVV10": -46.2, "PBEsol": -50.6, "RPBE": -35.9}, "400 °C": {"r²SCAN": -24.3, "r²SCAN+rVV10": -26.9, "PBEsol": -29.3, "RPBE": -21.2}, "800 °C": {"r²SCAN": -16.3, "r²SCAN+rVV10": -17.9, "PBEsol": -19.4, "RPBE": -14.3}}, "log₁₀ of the solubility in this form, with vacancies in equilibrium": {"under P₂": {"100 °C": {"r²SCAN": 14.7, "r²SCAN+rVV10": 17.2, "PBEsol": 18.0, "RPBE": 9.0}, "400 °C": {"r²SCAN": 7.1, "r²SCAN+rVV10": 8.5, "PBEsol": 9.0, "RPBE": 3.9}, "800 °C": {"r²SCAN": 3.7, "r²SCAN+rVV10": 4.5, "PBEsol": 4.8, "RPBE": 1.7}}, "under PH₃ and H₂": {"100 °C": {"r²SCAN": 8.4, "r²SCAN+rVV10": 10.8, "PBEsol": 10.4, "RPBE": 4.8}, "400 °C": {"r²SCAN": 6.0, "r²SCAN+rVV10": 7.4, "PBEsol": 7.1, "RPBE": 4.0}, "800 °C": {"r²SCAN": 5.1, "r²SCAN+rVV10": 6.0, "PBEsol": 5.8, "RPBE": 3.8}}}, "in r²SCAN": {"form": "The guest is on a site of Rh, 0.0 Å from its centre.", "guest's nearest atoms' distances, Å": {"Rh": [2.67, 2.67, 2.67, 2.67, 2.67, 2.67, 2.67, 2.67, 2.67, 2.67, 2.67, 2.67]}, "guest's Bader charge, e": -0.1, "guest's Bader volume, Å³": 13.2, "quanta of the guest's vibrations, meV": [5, 5, 5], "relaxation volume, Å³": -1.9, "strain energy of the fixed cell, eV": 0.0, "atoms around the guest (x y z from it, Å)": "Rh -1.89 -1.89 0.00; Rh -1.89 1.89 0.00; Rh 1.89 -1.89 0.00; Rh 1.89 1.89 0.00; Rh 0.00 -1.89 -1.89; Rh 0.00 1.89 -1.89; Rh -1.89 0.00 -1.89; Rh 1.89 0.00 -1.89; Rh 0.00 -1.89 1.89; Rh 0.00 1.89 1.89; Rh -1.89 0.00 1.89; Rh 1.89 0.00 1.89"}}}, "notes_on_the_results": {"doubts": ["At the guest at the vacancy the guest is hardly held in one direction, so it was given a force constant of 0.3 eV/Å² there, and its entropy is rough."]}, "run_times": ["a perfect crystal, relaxed in r²SCAN in VASP, 3 runs (1 atoms): 52 to 137 s each on 32 vCPUs (AMD EPYC, Intel Xeon).", "a perfect crystal, relaxed in PBEsol in VASP, 2 runs (1 atoms): 45 to 50 s each on 32 vCPUs (AMD EPYC).", "a perfect crystal, relaxed in RPBE in VASP, 2 runs (1 atoms): 49 s each on 32 vCPUs (AMD EPYC).", "a perfect crystal, relaxed in r²SCAN+rVV10 in VASP, 2 runs (1 atoms): 92 to 98 s each on 32 vCPUs (AMD EPYC).", "a reference gas, relaxed in r²SCAN in VASP, with its vibrations, 3 runs (2 to 4 atoms): 186 to 377 s each on 16 vCPUs (AMD EPYC).", "a reference gas, relaxed in PBEsol in VASP, with its vibrations, 3 runs (2 to 4 atoms): 65 to 195 s each on 16 vCPUs (AMD EPYC, Intel Xeon).", "a reference gas, relaxed in RPBE in VASP, with its vibrations, 3 runs (2 to 4 atoms): 90 to 153 s each on 16 vCPUs (AMD EPYC).", "a reference gas, relaxed in r²SCAN+rVV10 in VASP, with its vibrations, 3 runs (2 to 4 atoms): 446 to 859 s each on 16 vCPUs (AMD EPYC).", "single points in r²SCAN and r²SCAN+rVV10 in VASP, with Bader charges by critic2, and r²SCAN's levels on the fine mesh, 5 runs (107 to 109 atoms): 2,244 to 5,362 s each on 32 vCPUs (AMD EPYC, Intel Xeon).", "a PBEsol single point in VASP, on the coarse mesh, 5 runs (107 to 109 atoms): 1,050 to 1,406 s each on 16 vCPUs (AMD EPYC, Intel Xeon).", "a RPBE single point in VASP, on the coarse mesh, 5 runs (107 to 109 atoms): 1,160 to 1,948 s each on 16 vCPUs (AMD EPYC, Intel Xeon).", "a search for forms and paths with the learned potential PET-OMat-S 1.0, which only proposes structures (109 atoms): 698 s on 8 vCPUs (AMD EPYC).", "a search for forms and paths with the learned potential PET-MAD-S 1.6, which only proposes structures (109 atoms): 1,058 s on 8 vCPUs (AMD EPYC).", "the choice of the next runs, with any further paths from the learned potential PET-OMat-S 1.0, 3 runs: 1 to 2 s each on 4 vCPUs (AMD EPYC).", "a r²SCAN single point in VASP, to screen a proposed structure, 3 runs (109 atoms): 961 to 1,517 s each on 16 vCPUs (AMD EPYC, Intel Xeon).", "a r²SCAN relaxation in VASP, with the guest's force constants, 2 runs (108 to 109 atoms): 2,832 to 3,047 s each on 32 vCPUs (AMD EPYC).", "a r²SCAN search for a saddle in VASP, with the guest's force constants and a descent to its ends (109 atoms): 5,737 s on 32 vCPUs (AMD EPYC).", "PBEsol single points in VASP, with and without spin, 3 runs (108 to 109 atoms): 2,076 to 2,666 s each on 16 vCPUs (AMD EPYC, Intel Xeon).", "a search for single sites' forms with the learned potential PET-MAD-S 1.6, which only proposes structures (107 atoms): 250 s on 4 vCPUs (AMD EPYC).", "a search for single sites' forms with the learned potential PET-OMat-S 1.0, which only proposes structures (107 atoms): 107 s on 4 vCPUs (AMD EPYC).", "a r²SCAN relaxation in VASP (107 atoms): 1,115 s on 32 vCPUs (Intel Xeon).", "a search for the guest's forms at a vacancy with the learned potential PET-OMat-S 1.0, which only proposes structures (108 atoms): 190 s on 8 vCPUs (AMD EPYC).", "a search for the guest's forms at a vacancy with the learned potential PET-MAD-S 1.6, which only proposes structures (108 atoms): 402 s on 8 vCPUs (AMD EPYC)."]}